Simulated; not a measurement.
{"series": "Adsorption of the compounds SiX4 on hydroxylated monoclinic HfO₂(-111), with 2.3 terminal OH and 2.3 bridging OH per nm²", "what_changes": "the ligands", "about": "These values are gathered from the members' own records, and the series may have further members that aren't given here. A pair of members is compared in the methods that have both. The methods disagree on it if two put it in opposite orders, each by more than any stated margin, and it's otherwise too close to tell if one is within that margin. Signs are counted likewise. A percentage is null where the mean size is within the margin. Agreement between methods doesn't show that they're right.", "quantities": [{"quantity": "adsorption energy, in eV", "methods_and_checks": ["Plane-wave PAW DFT, with one adsorbate in a periodic slab's cell. A learned potential proposed the poses, r²SCAN+rVV10 relaxed the best, and the other functionals took its lowest structure, which they relaxed again on metals and left as it was elsewhere, so another form may be lower in them. Each value is for the lowest structure found in which the adsorbate stays whole, counted from the clean slab and the free adsorbate, and is negative for binding. A member that reacted in every start, or in effect in its lowest structure, is missing. Reactions weren't searched for and no barrier was calculated, so a member with no remark on a lower product may be only metastable too. Members can also differ in their cell, as each one's coverage shows, and unlike surfaces in their slab's thickness and in how fully they're ended."], "members": [{"member": "SiH4", "note": "0.8 per nm²; Si bonded to the surface's O at 1.71 Å; its class is unchecked against measurements", "r²SCAN+rVV10": -0.57, "rev-vdW-DF2": -0.28, "RPBE-D3": -0.11, "HSE06-D3": -0.71, "ωB97M-V": -0.48}, {"member": "SiF4", "note": "0.8 per nm²; F bonded to the surface's Hf at 2.16 Å, hydrogen-bonded; its class is unchecked against measurements", "r²SCAN+rVV10": -2.29, "rev-vdW-DF2": -1.75, "RPBE-D3": -1.26, "HSE06-D3": -2.19, "ωB97M-V": -2.27}, {"member": "SiCl4", "note": "0.8 per nm²; Cl bonded to the surface's Hf at 2.58 Å, hydrogen-bonded; the search also met a lower product of a reaction, at -2.70 eV in r²SCAN+rVV10; its class is unchecked against measurements; its own record has a doubt", "r²SCAN+rVV10": -1.46, "rev-vdW-DF2": -1.08, "RPBE-D3": -0.7, "HSE06-D3": -1.72, "ωB97M-V": -1.51}, {"member": "SiBr4", "note": "0.8 per nm²; Br bonded to the surface's Hf at 2.81 Å, with 1 Br–Si bond much stretched; the search also met a lower product of a reaction, at -2.81 eV in r²SCAN+rVV10; its class is unchecked against measurements; its own record has a doubt", "r²SCAN+rVV10": -1.75, "rev-vdW-DF2": -1.25, "RPBE-D3": -0.89, "HSE06-D3": -2.07, "ωB97M-V": -1.89}, {"member": "SiI4", "note": "0.8 per nm²; Si bonded to the surface's O at 1.73 Å, hydrogen-bonded; the search also met a lower product of a reaction, at -2.65 eV in r²SCAN+rVV10; its class is unchecked against measurements", "r²SCAN+rVV10": -1.24, "rev-vdW-DF2": -0.94, "RPBE-D3": -0.85, "HSE06-D3": -1.7, "ωB97M-V": -1.28}, {"member": "SiMe4", "note": "0.8 per nm²; C partly bonded to the surface's Hf at 3.02 Å; its class is unchecked against measurements", "r²SCAN+rVV10": -0.67, "rev-vdW-DF2": -0.5, "RPBE-D3": -0.57, "HSE06-D3": -0.77, "ωB97M-V": -0.71}, {"member": "Si(OEt)4", "note": "0.8 per nm²; O bonded to the surface's Hf at 2.16 Å, hydrogen-bonded; its class is unchecked against measurements", "r²SCAN+rVV10": -2.64, "rev-vdW-DF2": -2.1, "RPBE-D3": -1.83, "HSE06-D3": -2.73, "ωB97M-V": -2.75}], "agreement": {"margin": 0.05, "all methods": {"on_each_member's_sign": {"agree": 7, "disagree": 0}, "on_each_pair's_order": {"agree": 19, "disagree": 1, "too_close_to_tell": 1}}, "rev-vdW-DF2 against r²SCAN+rVV10": {"on_each_member's_sign": {"agree": 7, "disagree": 0}, "on_each_pair's_order": {"agree": 21, "disagree": 0}, "mean_difference": 0.389, "mean_absolute_difference_as_percent_of_the_mean_size": 25.6, "mean_absolute_difference_in_changes_between_members_as_percent_of_their_mean_size": 18.2}, "RPBE-D3 against r²SCAN+rVV10": {"on_each_member's_sign": {"agree": 7, "disagree": 0}, "on_each_pair's_order": {"agree": 19, "disagree": 1, "too_close_to_tell": 1}, "mean_difference": 0.63, "mean_absolute_difference_as_percent_of_the_mean_size": 41.5, "mean_absolute_difference_in_changes_between_members_as_percent_of_their_mean_size": 41.0}, "HSE06-D3 against r²SCAN+rVV10": {"on_each_member's_sign": {"agree": 7, "disagree": 0}, "on_each_pair's_order": {"agree": 20, "disagree": 0, "too_close_to_tell": 1}, "mean_difference": -0.181, "mean_absolute_difference_as_percent_of_the_mean_size": 13.8, "mean_absolute_difference_in_changes_between_members_as_percent_of_their_mean_size": 23.1}, "ωB97M-V against r²SCAN+rVV10": {"on_each_member's_sign": {"agree": 7, "disagree": 0}, "on_each_pair's_order": {"agree": 21, "disagree": 0}, "mean_difference": -0.0386, "mean_absolute_difference_as_percent_of_the_mean_size": 4.6, "mean_absolute_difference_in_changes_between_members_as_percent_of_their_mean_size": 9.6}}}]}